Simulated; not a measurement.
{"property": "how strain changes a point defect's energies", "host": "silicon", "formula": "Si", "defect": "an interstitial Ga", "symbol": "Ga_i", "method": "Plane-wave PAW DFT, in a supercell of 256 sites with one k-point away from Γ, Gaussian smearing of 0.01 eV and no symmetry, at 0 K and without vibrations, dispersion or spin–orbit coupling. Each charge starts from its own lowest site, structure and spin, which a search of many sites, rebonded shapes and random moves had found in r²SCAN and HSE06, without strain. HSE06 relaxed the atoms to 0.005 eV/Å without strain, and to 0.01 at each strain of the series. DD-r²SCAN and r²SCAN each moved the atoms again, without strain. Each method has its own lattice and elastic constants, and its cutoff's middle is 390 eV in HSE06, 450 eV in DD-r²SCAN and 450 eV in r²SCAN. DD-r²SCAN is a dielectric-dependent global hybrid on r²SCAN, whose 8.5% of exact exchange is the inverse of r²SCAN's optical permittivity. G₀W₀ gives only the slope of the host's gap, on r²SCAN's orbitals and lattice and among 6×6×6 k-points, and warned that its gap or screening isn't converged. Each relaxed cell was searched for lower electronic states. A strained one starts from the unstrained structure and magnetic order, so another form may come lower under strain. Dipoles come from the stress less the perfect supercell's, averaged over the defect's own symmetry. Charged formation energies have Kumagai and Oba's correction, with r²SCAN's static permittivity and its slope in the strain. Their dipoles take the band edge's own slope, in place of the program's estimated offset.", "known_error": "Against measurements, and as a share of their mean size, HSE06 missed the volumes of 12 dopants in Si, Ge, GaAs and diamond by 20% on average, the pressure shifts of 16 levels in Si, Ge, GaAs and InP by 19%, and the traceless dipoles of 6 defects in Si and diamond by 26%, with every clear sign right. Most of those levels' shifts are largely the band's own. No other host was checked, and so no oxide or nitride.", "definitions": "Strain and stress are positive in tension. The conventional cell's a lies along x and its b in the plane of x and y, and tensors are listed as xx, yy, zz, yz, xz and xy. The elastic dipole is minus the formation energy's slope in the strain, with the atoms' chemical potentials fixed. The relaxation volume is that energy's slope in the pressure, where 1 Å³ is 6.24 meV/GPa. It's the crystal's change of volume at a fixed number of sites. An atom's listed neighbours are only its nearest, and may leave out bonds that are over about a tenth longer. A charged defect's values depend on where its electrons go, and have the Fermi level tied to the valence band's top unless they name the conduction band. Where a strain splits either edge, dipoles and slopes take its mean, while the series takes the highest valence state and the lowest conduction one. Under biaxial strain the crystal is a film on the named plane with a free face, and under uniaxial stress a bar along the named direction with free sides, both by linear elasticity.", "notes": [], "host_crystal": {"space_group": "Fd-3m", "a_b_c_Å": {"HSE06": [5.439, 5.439, 5.439], "DD-r²SCAN": [5.438, 5.438, 5.438], "r²SCAN": [5.444, 5.444, 5.444]}, "volume_per_atom_Å3": {"HSE06": 20.11, "DD-r²SCAN": 20.1, "r²SCAN": 20.17}, "bulk_modulus_GPa": {"HSE06": 98, "DD-r²SCAN": 99, "r²SCAN": 97}, "elastic_constants_in_HSE06_GPa": {"C11": 169, "C12": 63, "C44": 81}, "band_gap_eV": {"HSE06": 1.14, "DD-r²SCAN": 1.13, "r²SCAN": 0.77}, "gap_under_pressure_meV_per_GPa": {"HSE06": -17.8, "DD-r²SCAN": -17.0, "r²SCAN": -17.7, "G₀W₀": -15.4}, "dipole_to_add_per_unit_charge_for_the_conduction_band_in_HSE06_eV": [-1.7, -1.7, -1.7, 0.0, 0.0, 0.0]}, "states": [{"charge": 1, "net_spin_μB": 0, "structure_in_HSE06": {"point_group_within_0.04_Å": "-43m", "in_words": "One Ga lies between the sites, with 4 Si at 2.49 Å and 6 Si at 2.77 to 2.78 Å.", "nearest_atoms_Å": ["Ga 0.00 0.00 0.00", "Si -1.44 -1.44 -1.44", "Si 1.44 -1.44 1.44", "Si 1.44 1.44 -1.44", "Si -1.44 1.44 1.44", "Si -2.78 0.00 0.00", "Si 0.00 0.00 2.77", "Si 0.00 -2.78 0.00", "Si 0.00 0.00 -2.78", "Si 2.78 0.00 0.00", "Si 0.00 2.78 0.00"]}, "Bader_charges_and_volumes_in_HSE06": "Ga +0.33 e and 14.2 Å³", "elastic_dipole_eV": {"HSE06": [9.1, 9.1, 9.1, 0.0, 0.0, 0.0], "DD-r²SCAN": [8.8, 8.8, 8.8, 0.0, 0.0, 0.0], "r²SCAN": [8.5, 8.5, 8.5, 0.0, 0.0, 0.0]}, "relaxation_volume_Å3": {"HSE06": 14.9, "DD-r²SCAN": 14.2, "r²SCAN": 14.1}, "relaxation_volume_with_the_Fermi_level_at_the_conduction_band_Å3": {"HSE06": 12.1, "DD-r²SCAN": 11.5, "r²SCAN": 11.3}, "slopes_of_the_formation_energy": {"meV_per_%_of_biaxial_strain": {"(0 0 1)": {"HSE06": -115, "DD-r²SCAN": -111, "r²SCAN": -108}}, "meV_per_%_of_strain_under_uniaxial_stress": {"[1 1 0]": {"HSE06": -54, "DD-r²SCAN": -52, "r²SCAN": -51}}}}], "agreement_of_the_methods": "Each of the defect's volumes and slopes has 3 methods. Of the 4 that aren't close to zero, they agree on every sign, and their range is a median 6% of the largest size.", "series_in_HSE06": {"hydrostatic_pressure": {"volume_change_%": [-1.5, 0.0, 1.5], "pressure_GPa": [1.52, 0.0, -1.42], "band_gap_eV": [1.109, 1.136, 1.162], "charge_+1": {"change_in_formation_energy_meV": [139, 0, -135], "the_same_at_the_conduction_band_meV": [112, 0, -109], "mean_distance_from_Ga_to_its_10_nearest_Si_Å": [2.65, 2.663, 2.675]}}, "biaxial_strain_on_(0 0 1)": {"strain_%": [-2.0, -1.0, 0.0, 1.0, 2.0], "stress_GPa": [-3.92, -1.9, 0.0, 1.8, 3.49], "volume_change_per_unit_strain": 1.26, "band_gap_eV": [0.89, 1.015, 1.136, 0.965, 0.799], "rise_of_the_valence_top_beyond_its_mean_slope_meV": [97, 46, 0, 86, 169], "what_spin–orbit_coupling_would_add_to_that_rise_meV": [0, 0, 0, -14, -16], "charge_+1": {"change_in_formation_energy_meV": [316, 158, 0, -31, -70], "the_same_at_the_conduction_band_meV": [70, 37, 0, -202, -407], "mean_distance_from_Ga_to_its_10_nearest_Si_Å": [2.641, 2.652, 2.663, 2.673, 2.684]}}, "uniaxial_stress_along_[1 1 0]": {"strain_%": [-1.0, 0.0, 1.0], "stress_GPa": [-1.76, 0.0, 1.7], "volume_change_per_unit_strain": 0.59, "band_gap_eV": [1.027, 1.136, 1.048], "rise_of_the_valence_top_beyond_its_mean_slope_meV": [74, 0, 40], "what_spin–orbit_coupling_would_add_to_that_rise_meV": [-13, 0, -5], "charge_+1": {"change_in_formation_energy_meV": [125, 0, -17], "the_same_at_the_conduction_band_meV": [16, 0, -105], "mean_distance_from_Ga_to_its_10_nearest_Si_Å": [2.658, 2.663, 2.668]}}}, "run_times": ["HSE06 relaxation and search for lower states of the perfect supercell, in the DFT code (256 atoms): 30 s on one H200.", "HSE06 relaxation and search for lower states, in the DFT code (257 atoms): 35 s on one H200.", "HSE06 relaxations and searches for lower states under strain of the perfect supercell, in the DFT code, 2 runs (256 atoms): 59 to 105 s each on one H100.", "HSE06 relaxations and searches for lower states under strain of the perfect supercell, in the DFT code (256 atoms): 61 s on one H200.", "HSE06 relaxations and searches for lower states under strain, in the DFT code (257 atoms): 223 s on one H200.", "DD-r²SCAN relaxation and search for lower states of the perfect supercell, in the DFT code (256 atoms): 47 s on one H200.", "DD-r²SCAN relaxation and search for lower states, in the DFT code (257 atoms): 58 s on one H100.", "r²SCAN relaxation and search for lower states of the perfect supercell, in the DFT code (256 atoms): 158 s on 16 vCPUs (AMD EPYC).", "r²SCAN relaxation and search for lower states, in the DFT code (257 atoms): 179 s on 16 vCPUs (AMD EPYC)."]}